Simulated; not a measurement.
{"formula": "CdTeAt", "space_group": "C2/m", "property": "band gap", "method": {"name": "HSE06, without phonons or spin–orbit coupling, but for the values that name the coupling", "program": "dft", "known_error": "We have no test against measurement on compounds of Po or At, and in our tests on 56 of Tl, Pb or Bi, HSE06 without spin–orbit coupling missed the measured gap by 0.5 eV on average, and was usually too wide."}, "notes": ["HSE06's band edges were sought on its k-mesh, at points where the ground state's bands lie at or near their edges, and where its own levels pointed to a narrower gap. So a place that symmetry doesn't fix is usually taken from those bands, and is only rough.", "The change that spin–orbit coupling makes to the gap is from HSE06 made self-consistent with it.", "In our tests on 16 gaps under 4 eV, HSE06 with the coupling was 0.2 eV narrower than measured on average, and it can be 1 eV narrower in an ionic crystal.", "Coordinates of k are in the reciprocal axes of the conventional cell.", "The remaining notes are on the crystal's structure and ground state.", "Nearly all the compounds of At from which the hull is built are copies of like elements' compounds, so a missing competing phase is likelier than usual.", "Spin–orbit coupling, left out unless a result names it, is strong in At. In our r²SCAN tests it raised four astatides' formation energies by 0.2 eV per At atom, lowered KAtF₄'s by as much, and narrowed the astatides' gaps by up to 0.9 eV."], "structure": {"cell": {"a": 13.095, "b": 4.491, "c": 7.891, "beta": 97.1}, "sites": [["Cd", "4i", 0.0644, 0, 0.2861], ["Te", "4i", 0.3993, 0, 0.9153], ["At", "4i", 0.1524, 0, 0.6442]], "relaxed_in": "r²SCAN+rVV10", "starting_structure": "a guess, made by putting other elements into another crystal's structure, with its cell estimated from like compounds, by learned potentials and a fit to DFT's volumes"}, "values": {"band_gap_eV": 1.53, "gap_type": "indirect", "valence_top_at": "zone-boundary point k = (1, 0, −0.5)", "conduction_bottom_at": "near k = (0.47, 0, 0.15)", "least_direct_gap_eV": 1.81, "least_direct_gap_at": "near k = (0.49, 0, 0.12)", "band_gap_with_spin_orbit_eV": 1.33, "least_direct_gap_with_spin_orbit_eV": 1.44}, "ground_state": {"method": "r²SCAN+rVV10", "program": "dft", "energy_above_hull_meV_per_atom": 30, "band_gap_eV": 1.12, "band_gap_with_spin_orbit_eV": 0.96, "magnetic_order": "none"}, "notes_on_the_results": {"notes": ["The coupling changes the ground state's gap by at most a third, and on average narrows its direct gaps by under a third of the least one, so the bands are taken not to be inverted by it."]}, "run_times": {"this_property": ["HSE06 single point with band energies, 3 runs (6 atoms): from 11 s (36 k-points, bands at 4 k-points) to 38 s (72 k-points, bands at 4 k-points) on 16 vCPUs, summing to 80 s.", "HSE06+SOC single point with band energies (6 atoms, 45 k-points, bands at 4 k-points): 4.9 min on 32 vCPUs (Intel Xeon).", "Together these used 3.0 vCPU-hours."]}}